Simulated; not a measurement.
{"material": "amorphous Sb₂₁Si₅Se₇₄", "family": "chalcogenide glasses", "design": {"Ge": 0, "As": 0, "Sb": 21, "Si": 5, "Ga": 0, "chalcogens": {"Se": 100}}, "nominal_atomic_percent": {"Sb": 21, "Si": 5, "Se": 74.0}, "method": "One small cell of this glass. Two learned potentials were used, both NEPs fitted to r²SCAN-D3. The second is the first, fitted further with 1,739 structures of Sb with S, Se or Te. The second quenched this cell from the melt, at the density of its own larger glasses. The first's quench, which is also among the runs, only gave the glass's own record its density. r²SCAN-D3 in the DFT code relaxed the atoms without spin, with the volume held, and HSE06 was run on the result. A gap lies between a cell's highest filled and lowest empty levels at Γ. The gap without tail states leaves about four orbitals per hundred atoms out of each band. The formation energy is from the elements' crystals, with no correction. The quench is many orders of magnitude faster than any real melt's, and the glass has no hydrogen or pores, so a deposited film may be denser or lighter. This composition may crystallise or unmix when it is really melted. The potentials' structures are approximate, which can leave the gaps a little too narrow, and the second's haven't been compared with measurements. No glass with Sb and without Ge was compared with measurements.", "check_against_measurements": "None of these values has been checked against measurements.", "atoms_in_the_cell": {"Sb": 16, "Se": 57, "Si": 4}, "shows_crystalline_order": false, "formation_energy_ev_per_atom": -0.132, "r2scan_gap_ev": null, "r2scan_gap_without_tail_states_ev": 1.594, "hse06_gap_ev": null, "hse06_gap_without_tail_states_ev": 2.089, "relaxation": {"converged": true, "largest_force_left_ev_per_angstrom": 0.054}, "structure_from_the_learned_potential": {"cubic_cell_side_angstrom": 13.375, "positions_angstrom": {"Sb": [[1.108, 0.9, 2.26], [12.919, 7.444, 7.191], [12.352, 1.784, 9.648], [5.686, 11.855, 0.496], [7.536, 10.988, 10.04], [1.168, 7.466, 0.472], [10.047, 0.771, 5.292], [11.525, 7.549, 3.412], [7.011, 2.73, 3.94], [7.309, 3.463, 0.02], [4.107, 1.073, 9.166], [11.485, 4.55, 13.325], [9.1, 0.99, 11.469], [11.551, 11.635, 9.219], [0.268, 4.376, 5.167], [3.387, 9.193, 5.694]], "Se": [[3.421, 0.262, 6.801], [2.238, 4.567, 6.904], [5.602, 4.726, 9.203], [5.226, 2.534, 12.04], [12.01, 11.052, 6.679], [13.304, 11.404, 13.277], [6.65, 1.211, 8.625], [1.845, 10.32, 7.474], [0.056, 5.355, 1.562], [10.169, 0.759, 8.626], [4.709, 8.498, 11.005], [11.638, 1.183, 12.076], [1.945, 1.573, 13.115], [3.276, 10.884, 0.211], [9.715, 4.697, 2.1], [8.903, 3.778, 11.398], [9.308, 11.596, 11.783], [5.39, 10.557, 6.719], [2.568, 10.892, 3.874], [8.781, 3.853, 7.447], [9.09, 3.898, 5.098], [6.292, 6.698, 8.134], [8.921, 9.296, 8.565], [10.845, 0.48, 2.769], [7.546, 0.345, 4.733], [5.931, 10.211, 2.493], [8.081, 8.738, 4.709], [8.59, 6.717, 1.586], [4.857, 0.518, 2.004], [12.247, 2.314, 2.367], [11.484, 10.139, 0.67], [4.036, 11.975, 10.017], [0.385, 13.001, 9.353], [1.947, 6.606, 7.986], [11.914, 5.07, 6.973], [3.817, 3.887, 1.894], [9.898, 11.553, 5.829], [5.298, 3.391, 5.808], [10.619, 6.902, 12.476], [11.745, 10.152, 3.015], [12.563, 9.269, 10.231], [13.053, 1.88, 6.09], [4.626, 6.584, 12.335], [6.518, 6.98, 4.727], [3.175, 7.621, 2.176], [11.176, 6.213, 10.264], [2.396, 5.972, 12.059], [0.908, 10.106, 11.53], [0.456, 7.533, 4.717], [9.972, 7.585, 5.519], [8.283, 7.173, 9.321], [0.652, 0.104, 4.991], [6.705, 9.344, 11.911], [13.056, 4.963, 10.861], [2.545, 2.712, 3.505], [6.429, 6.366, 2.456], [8.276, 1.145, 0.612]], "Si": [[3.703, 9.847, 2.181], [6.576, 3.291, 7.667], [3.685, 11.619, 7.787], [4.019, 2.051, 0.529]]}}, "structure_relaxed_by_dft": {"cubic_cell_side_angstrom": 13.375, "positions_angstrom": {"Sb": [[0.909, 0.74, 2.369], [13.208, 7.516, 7.049], [12.128, 1.707, 9.54], [5.624, 12.502, 0.296], [7.561, 10.972, 9.608], [0.275, 7.189, 0.13], [9.984, 0.602, 5.77], [11.664, 7.748, 3.185], [7.138, 2.443, 4.134], [7.256, 3.315, 0.468], [3.819, 1.141, 8.468], [11.204, 4.197, 13.338], [8.841, 0.87, 11.5], [11.832, 11.357, 9.272], [0.081, 4.279, 5.106], [3.56, 8.842, 5.466]], "Se": [[3.992, 13.303, 6.177], [2.298, 4.485, 6.467], [5.567, 4.992, 9.205], [5.052, 2.661, 12.479], [12.133, 10.999, 6.683], [12.872, 11.471, 12.847], [6.378, 1.529, 8.764], [2.087, 10.125, 7.208], [0.109, 4.967, 1.323], [9.931, 0.756, 8.549], [4.437, 8.426, 11.169], [11.351, 1.053, 11.994], [1.801, 1.716, 0.098], [3.148, 11.496, 0.228], [9.805, 4.723, 2.156], [8.638, 3.968, 11.81], [8.949, 11.535, 11.704], [5.591, 10.045, 6.693], [2.831, 10.67, 3.72], [8.72, 4.21, 7.558], [9.321, 3.473, 5.407], [6.497, 7.007, 8.488], [9.137, 9.018, 8.683], [10.492, 0.499, 3.079], [7.445, 0.188, 5.324], [6.21, 10.512, 1.898], [8.288, 8.751, 4.676], [8.493, 6.636, 1.557], [4.831, 0.671, 2.3], [12.02, 2.155, 2.561], [11.224, 10.376, 0.721], [4.053, 12.181, 9.597], [0.402, 13.099, 9.4], [2.185, 6.51, 7.682], [11.978, 5.248, 7.087], [3.533, 3.995, 2.44], [9.875, 11.321, 6.154], [5.478, 3.65, 5.701], [11.166, 6.7, 12.282], [11.803, 10.333, 3.019], [13.103, 9.167, 10.018], [12.635, 1.891, 6.275], [4.744, 7.169, 13.065], [6.744, 7.045, 4.834], [3.331, 7.943, 1.468], [11.698, 5.745, 10.104], [1.646, 6.375, 11.421], [1.072, 10.053, 11.759], [0.545, 7.353, 4.519], [10.2, 7.527, 5.344], [8.442, 7.151, 9.898], [0.905, 0.485, 5.487], [6.386, 9.831, 11.603], [0.283, 4.61, 10.762], [2.263, 2.352, 3.954], [6.472, 6.255, 2.533], [8.283, 0.887, 0.692]], "Si": [[3.96, 10.143, 1.826], [6.546, 3.53, 7.717], [3.957, 11.415, 7.451], [3.828, 2.292, 0.986]]}}, "notes_on_the_results": {"why_null": "Values of r2scan_gap_ev and hse06_gap_ev that aren't known to be sound are left out."}, "run_times": ["the first learned potential's quench at 0.5 K/ps in LAMMPS, 4 melts to a run, 4 runs (400 atoms): 4,707 to 5,686 s each on 4 vCPUs (AMD EPYC).", "the second learned potential's quench at 0.5 K/ps in LAMMPS, 16 melts to a run: 4,689 s on 16 vCPUs (Intel Xeon).", "the second learned potential's quench of small cells in LAMMPS, 6 cells to a run: 188 s on 8 vCPUs (AMD EPYC).", "r²SCAN-D3 relaxation of the atoms in the DFT code, 6 cells to a run: 624 s on 16 vCPUs (Intel Xeon).", "HSE06 single point, 6 cells to a run: 381 s on 16 vCPUs (Intel Xeon).", "r²SCAN-D3 single point, 6 cells to a run: 61 s on 16 vCPUs (Intel Xeon)."]}